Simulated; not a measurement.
{"formula": "FrAs2S4", "space_group": "P-1", "property": "relaxed structure and formation energy", "method": {"name": "r²SCAN+rVV10", "program": "dft", "known_error": "On layered crystals in our tests, it missed measured formation enthalpies by 0.08 eV per atom and volumes by 1.9% on average."}, "notes": ["A learned potential took the relaxation's first steps, and DFT finished it. No distortion of lower symmetry was looked for, except any that an order of spins or orbitals brings, so the crystal may be unstable against one.", "The values with spin–orbit coupling rest on a further run, with no atom moved. All the others leave it out.", "The hull is built from a list of measured and predicted phases of these elements, in the same method. Most of those were relaxed by a learned potential and then loosely by DFT, which in a few left the potential's cell as it was.", "A label such as As1 counts that element's sites, in the structure's order.", "Our list of phases has no other structure of this formula, so none was compared.", "Nearly all the compounds of Fr from which the hull is built are copies of like elements' compounds, so a missing competing phase is likelier than usual.", "Francium has no stable isotope, so this crystal is radioactive.", "The gap in r²SCAN+rVV10 is typically 20 to 30% too narrow, by our tests."], "structure": {"cell": {"a": 6.313, "b": 6.673, "c": 9.581, "alpha": 92.47, "beta": 98.6, "gamma": 104.35}, "sites": [["Fr", "2i", 0.1528, 0.3119, 0.4167], ["As", "2i", 0.1774, 0.3615, 0.9376], ["As", "2i", 0.4136, 0.8749, 0.1878], ["S", "2i", 0.0796, 0.7921, 0.2626], ["S", "2i", 0.1736, 0.6914, 0.9206], ["S", "2i", 0.4238, 0.9314, 0.5822], ["S", "2i", 0.4649, 0.4126, 0.7798]], "relaxed_in": "r²SCAN+rVV10", "before_relaxation": {"source": "a guess, made by putting other elements into another crystal's structure, with its cell estimated from like compounds, by learned potentials and a fit to DFT's volumes", "space_group": "P-1", "cell": {"a": 6.345, "b": 7.146, "c": 9.733, "alpha": 94.03, "beta": 97.15, "gamma": 103.96}, "sites": [["Fr", "2i", 0.1404, 0.2876, 0.3999], ["As", "2i", 0.1744, 0.3737, 0.9266], ["As", "2i", 0.4163, 0.8559, 0.2009], ["S", "2i", 0.0787, 0.7743, 0.2723], ["S", "2i", 0.175, 0.6835, 0.9231], ["S", "2i", 0.4264, 0.9405, 0.5846], ["S", "2i", 0.4619, 0.4123, 0.7655]]}}, "values": {"formation_energy_eV_per_atom": -0.497, "energy_above_hull_meV_per_atom": 23, "band_gap_eV": 1.98, "gap_is_direct": false, "least_direct_gap_eV": 2.2, "density_g_per_cm3": 4.32, "volume_Å3_per_atom": 27.52, "magnetic_order": "none", "formation_energy_with_spin_orbit_eV_per_atom": -0.497, "band_gap_with_spin_orbit_eV": 1.97, "least_direct_gap_with_spin_orbit_eV": 2.19, "dimensions_of_bonding": 2, "is_polar": false, "nearest_neighbours_Å": {"S–S": 2.09, "As–S": 2.22, "Fr–S": 3.45}, "neighbours": {"Fr": "10 S (9 at 3.45 to 3.69 and 1 at 4.20 Å) and 1 Fr at 3.94 Å [1 more S at 4.88 Å]", "As1": "3 S (1 at 2.22, 1 at 2.33 and 1 at 2.50 Å) [AsS₃ trigonal pyramid]", "As2": "3 S (1 at 2.25, 1 at 2.27 and 1 at 2.45 Å) [AsS₃ trigonal pyramid]", "S1": "2 As at 2.27 and 2.33 Å (105° apart) and 3 Fr (1 at 3.60, 1 at 3.62 and 1 at 3.69 Å)", "S2": "1 As at 2.22 Å and 1 Fr at 3.56 Å", "S3": "1 S at 2.09 Å, 1 As at 2.45 Å (S–S–As 112°) and 4 Fr (3 at 3.45 to 3.69 and 1 at 4.20 Å)", "S4": "2 As at 2.25 and 2.50 Å (101° apart) and 2 Fr at 3.49 and 3.68 Å"}, "shortest_distances_of_other_pairs_Å": {"Fr–As": 4.35}, "lowest_mixture_of_other_formulas": [{"formula": "Fr2As8S13", "space_group": "Pbcn", "share_of_atoms": 0.747, "formation_energy_eV_per_atom": -0.402, "structure_is_by_analogy": true}, {"formula": "Fr3AsS4", "space_group": "Pnma", "share_of_atoms": 0.208, "formation_energy_eV_per_atom": -1.056, "structure_is_by_analogy": true}, {"formula": "S", "share_of_atoms": 0.045}], "energy_above_that_mixture_meV_per_atom": 23}, "notes_on_the_results": {"notes": ["Through its 3 S, each As shares corners with 2 As (As–S–As 101 to 105°). That count leaves out Fr.", "The strongest bonds, judged by their lengths, form layers, and the shortest contact between those is As–S at 2.73 Å.", "The formation energy is relative to bcc Fr (a calculated form, as the solid has never been made), grey As and orthorhombic S₈.", "No moments survive from a start with parallel spins.", "The band gap is indirect, from a point near k = (0.14, 0.06, 0.44) to a point near k = (−0.45, 0.5, 0.05). The least direct gap lies at a point near k = (0.26, −0.49, 0.11). Here k is in the reciprocal axes of the conventional cell."]}, "run_times": {"relaxation_and_ground_state": ["The learned potential PET-MAD, first guess at the structure, which DFT may not use (14 atoms): 13 s on 4 vCPUs (AMD EPYC).", "r²SCAN+rVV10 single point (14 atoms, 24 k-points, spin-polarised): 43 s on 16 vCPUs (Intel Xeon).", "r²SCAN+rVV10 single point (14 atoms, 18 k-points): 66 s on 4 vCPUs (Intel Xeon).", "r²SCAN+rVV10 relaxation, 3 runs (14 atoms): from 37 s (24 k-points, 2 steps) to 6.5 min (24 k-points, 23 steps) on 16 vCPUs (Intel Xeon), summing to 7.9 min.", "r²SCAN+rVV10 single point with band energies, 4 runs (14 atoms, 24 k-points): from 12 s (bands at 30 k-points) to 43 s (bands at 104 k-points) on 16 vCPUs (Intel Xeon), summing to 1.7 min.", "r²SCAN+rVV10+SOC single point with band energies (14 atoms, 18 k-points, bands at 15 k-points): 51 s on 16 vCPUs (AMD EPYC).", "Together these used 3.1 vCPU-hours."]}}